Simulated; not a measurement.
{"formula": "La2PdGe", "space_group": "Amm2", "property": "orbital make-up of the electronic states", "method": {"name": "r²SCAN, with Löwdin's projections of the states", "program": "our DFT code", "known_error": "In our tests on 61 crystals, our DFT code and VASP agreed within 0.05 eV on a centre and 1 point on a share nine times in ten, but another choice of orbitals often changes a share by 10 to 60% of itself, and typically moves a centre by 0.1 eV, or by 0.3 for an early metal's d and 0.7 for a metal's p."}, "notes": ["Our DFT code projects the states on free atoms' orbitals, made orthogonal by Löwdin's method, and our own script averages over energy, so counts and shares are approximate.", "A shell's centre is the mean energy of the middle 80% of its filled states, over all its element's atoms, and its marks are the means around their 10% and 90% points. Its count includes its share of the bonds, so a formally empty shell has one too.", "Energies are from the Fermi level, and states are counted down to −12 eV, or −17 for La 5d, Ge 4s and Ge 4p. A shell may have gaps between its marks, so its centre is a mean and needn't be a level. Weight in a distant band can pull a mark far out, and the centre too.", "Densities of states are of both spins, and are converged to about 5%, except beside narrow peaks and in dips. Those at the Fermi level are averaged over about 0.1 eV, so beside a steep edge they take in its tail.", "The rest of the states lies in shells that aren't named, such as most elements' outer s, or in no orbital, as between the atoms. Most metals' empty p shells aren't projected on, so their neighbours' counts and shares take in part of that weight.", "The d shell of La is wide enough to take in part of the neighbours' states, so its weight in the filled states and at the Fermi level can be too high.", "The f shell of La is empty in the free atom, so its count is mixed in from other states, and its weight in the filled states and at the Fermi level depends much on the projection."], "structure": {"cell": {"a": 4.44, "b": 4.215, "c": 11.454}, "sites": [["La", "2a", 0, 0, 0], ["La", "2b", 0.5, 0, 0.2711], ["Pd", "2a", 0, 0, 0.714], ["Ge", "2b", 0.5, 0, 0.5593]], "relaxed_in": "r²SCAN", "starting_structure": "a guess, made by putting other elements into a known structure and scaling its cell"}, "values": {"filled_shells": {"La 5d": {"electrons_per_atom": 2.0, "centre_eV": -1.92, "lower_mark_eV": -5.3, "upper_mark_eV": -0.4}, "La 4f": {"electrons_per_atom": 0.2, "centre_eV": -1.49, "lower_mark_eV": -3.8, "upper_mark_eV": -0.3}, "Pd 4d": {"electrons_per_atom": 9.2, "centre_eV": -3.24, "lower_mark_eV": -3.6, "upper_mark_eV": -2.4}, "Ge 4s": {"electrons_per_atom": 1.4, "centre_eV": -8.05, "lower_mark_eV": -8.4, "upper_mark_eV": -5.6}, "Ge 4p": {"electrons_per_atom": 3.0, "centre_eV": -1.74, "lower_mark_eV": -3.6, "upper_mark_eV": -0.4}}, "states_at_the_fermi_level_per_eV_per_atom": 0.33, "mean_states_per_eV_per_atom_in_ranges_from_the_fermi_level": {"−1.5 to 0 eV": 0.78, "−0.3 to 0 eV": 0.36, "0 to 0.3 eV": 0.47, "0 to 1.5 eV": 0.91}, "shares_at_the_fermi_level_percent": {"La 5d": 41, "Ge 4p": 24, "La 4f": 8, "Pd 4d": 6, "Ge 4s": 1, "the rest": 21}, "states_at_the_fermi_level_per_eV_per_atom_of_its_element": {"La 5d": 0.27, "La 4f": 0.051, "Pd 4d": 0.081, "Ge 4s": 0.013, "Ge 4p": 0.32}}, "ground_state": {"method": "r²SCAN", "program": "our DFT code", "energy_above_hull_meV_per_atom": 33, "magnetic_order": "none"}, "notes_on_the_results": {"notes": ["Within 1.5 eV of the Fermi level the density of states, per eV and atom and averaged over about 0.1 eV, is highest (1.24) at +1.05 eV. Within 1.5 eV of the Fermi level it is lowest (0.32) at −0.05 eV."]}, "run_times": {"this_property": ["Our DFT code, r²SCAN single point with density of states (4 atoms, 648 k-points, 4,335-point k-mesh for the density of states): 32 s on 16 vCPUs (AMD EPYC)."]}}